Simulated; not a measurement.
{"series": "Adsorption of NF3 on rutile TiO₂(110)", "what_changes": "how the surface is ended", "about": "These values are gathered from the members' own records, and the series may have further members that aren't given here. A pair of members is compared in the methods that have both. The methods disagree on it if two put it in opposite orders, each by more than any stated margin, and it's otherwise too close to tell if one is within that margin. Signs are counted likewise. A percentage is null where the mean size is within the margin. Agreement between methods doesn't show that they're right.", "quantities": [{"quantity": "adsorption energy, in eV", "methods_and_checks": ["Plane-wave PAW DFT, with one adsorbate in a periodic slab's cell. A learned potential proposed the poses, r²SCAN+rVV10 relaxed the best, and the other functionals took its lowest structure, which they relaxed again on metals and left as it was elsewhere, so another form may be lower in them. Each value is for the lowest structure found in which the adsorbate stays whole, counted from the clean slab and the free adsorbate, and is negative for binding. A member that reacted in every start, or in effect in its lowest structure, is missing. Reactions weren't searched for and no barrier was calculated, so a member with no remark on a lower product may be only metastable too. Members can also differ in their cell, as each one's coverage shows, and unlike surfaces in their slab's thickness and in how fully they're ended."], "members": [{"member": "bare rutile TiO₂(110)", "note": "0.9 per nm²; N bonded to the surface's Ti at 2.55 Å; its class is unchecked against measurements", "r²SCAN+rVV10": -0.5, "rev-vdW-DF2": -0.33, "RPBE-D3": -0.19, "HSE06-D3": -0.4, "ωB97M-V": -0.5}, {"member": "chlorinated rutile TiO₂(110), with 2.6 terminal Cl and 2.6 bridging Cl per nm²", "note": "0.9 per nm²; F bonded to the surface's Ti at 2.38 Å; its class is unchecked against measurements", "r²SCAN+rVV10": -0.5, "rev-vdW-DF2": -0.33, "RPBE-D3": -0.15, "HSE06-D3": -0.3, "ωB97M-V": -0.46}, {"member": "fluorinated rutile TiO₂(110), with 5.2 terminal F and 5.2 bridging F per nm²", "note": "0.9 per nm²; no bond to the surface; counted from a metastable form of the clean slab; its class is unchecked against measurements", "r²SCAN+rVV10": -0.22, "rev-vdW-DF2": -0.14, "RPBE-D3": -0.11, "HSE06-D3": -0.14, "ωB97M-V": -0.19}], "agreement": {"margin": 0.05, "all methods": {"on_each_member's_sign": {"agree": 3, "disagree": 0}, "on_each_pair's_order": {"agree": 1, "disagree": 0, "too_close_to_tell": 2}}, "rev-vdW-DF2 against r²SCAN+rVV10": {"on_each_member's_sign": {"agree": 3, "disagree": 0}, "on_each_pair's_order": {"agree": 2, "disagree": 0, "too_close_to_tell": 1}, "mean_difference": 0.14, "mean_absolute_difference_as_percent_of_the_mean_size": 34.4, "mean_absolute_difference_in_changes_between_members_as_percent_of_their_mean_size": 32.1}, "RPBE-D3 against r²SCAN+rVV10": {"on_each_member's_sign": {"agree": 3, "disagree": 0}, "on_each_pair's_order": {"agree": 1, "disagree": 0, "too_close_to_tell": 2}, "mean_difference": 0.257, "mean_absolute_difference_as_percent_of_the_mean_size": 63.1, "mean_absolute_difference_in_changes_between_members_as_percent_of_their_mean_size": 85.7}, "HSE06-D3 against r²SCAN+rVV10": {"on_each_member's_sign": {"agree": 3, "disagree": 0}, "on_each_pair's_order": {"agree": 2, "disagree": 0, "too_close_to_tell": 1}, "mean_difference": 0.127, "mean_absolute_difference_as_percent_of_the_mean_size": 31.1, "mean_absolute_difference_in_changes_between_members_as_percent_of_their_mean_size": 42.9}, "ωB97M-V against r²SCAN+rVV10": {"on_each_member's_sign": {"agree": 3, "disagree": 0}, "on_each_pair's_order": {"agree": 2, "disagree": 0, "too_close_to_tell": 1}, "mean_difference": 0.0233, "mean_absolute_difference_as_percent_of_the_mean_size": 5.7, "mean_absolute_difference_in_changes_between_members_as_percent_of_their_mean_size": 14.3}}}]}